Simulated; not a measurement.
{"material": "Hf0.5Zr0.5O2 with Si on 12.5% of the cation sites, as a (001) film at +2% biaxial strain", "wanted": "its permittivity, stiffness and piezoelectric constants", "method": "Plane-wave PAW r²SCAN+rVV10 relaxations, in a cell of 96 sites, from starts that the learned potential PET-MAD proposed.", "no_result": "No stress-free polar phase was found for this composition, so there was no plane from which to strain a film.", "run_times": ["one phase's search with PET-MAD, and its r²SCAN+rVV10 relaxations, 3 runs (96 atoms): 491 to 723 s each on 4 vCPUs (AMD EPYC).", "one phase's search with PET-MAD, and its r²SCAN+rVV10 relaxations, 3 runs (96 atoms): 288 to 661 s each on 8 vCPUs (AMD EPYC)."]}